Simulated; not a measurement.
{"series": "Thermal ALD from Ti(CH3)Cl3 and SiH2Cl2", "what_changes": "the film or its face", "about": "These values are gathered from the members' own records, and the series may have further members that aren't given here. A pair of members is compared in the methods that have both. The methods disagree on it if two put it in opposite orders, each by more than any stated margin, and it's otherwise too close to tell if one is within that margin. Signs are counted likewise. A percentage is null where the mean size is within the margin. Agreement between methods doesn't show that they're right.", "quantities": [{"quantity": "the lowest temperature at which the precursor by itself goes on depositing its metal, or a carbide, nitride, oxide or phosphide of it, in K", "methods_and_checks": ["Our own mean-field simulations of thermal ALD on one face of the film, every 25 °C from 50 to 650 °C, with rate constants from plane-wave DFT: rev-vdW-DF2's structures and vibrations, and each functional's single points. Doses are 10 Pa of the precursor for 2 s and 100 Pa of each co-reactant for 10 s. optB88-vdW is close kin to rev-vdW-DF2, and RPBE has no dispersion, which can give a molecule a false barrier to landing. The model has only the film's own surface and buries free carbon only where a quantity says so, so it can miss the decomposition that ends a real window. It assumes that by-products never return, so that an uphill cycle can run, that a dose of Si or B limits itself, and that just one layer of a compound film can react in a cycle, and mixes freely. It also assumes that H and a co-reactant's own species don't crowd the precursor's, though in DFT's layers they do. Many windows rest on that, so a note gives rev-vdW-DF2's value with shared crowding where it differs. Each cycle has its own list of steps, whose choice can change a carbon-bearing precursor's growth hundreds of times, and decide whether there is any. A full layer can jam, since a step's products need their whole size in it, which can give a false lack of growth. Growth can be very sensitive to those sizes: making one residue 7% smaller cut one cycle's a hundredfold, and giving fragments that differ only in H their own sizes, in place of one, moved some onsets by over 200 K, in several functionals alike. Growth counts as the film's where it's near its composition, the precursor doesn't go on depositing with its residues, and no one foreign solid stays favoured, with over one atom a nm² of its foreign elements on the face, through all the doses (in unlimited growth, the precursor's) of the last cycle, or of most of the last ones where they swing. One usually is after some dose, so a real film may be impure. Growth doesn't count as self-limited where a longer dose of the precursor, or of a co-reactant with Al or Zn, was found to raise the deposit steeply, to several layers. All four functionals put every checked deposition from a halide, a carbonyl or RuO4 too far uphill, by about half of its enthalpy's mean size, so a lack of growth, or etching, may be false even where they agree. This model missed our pass mark against published processes (70% of each outcome right, and temperatures within 50 K, better than guessing their median and 75% in order). So did an earlier version, whose cases guided its changes. It ran at its own doses, on flat faces, and is fitted to no case, but wasn't built blind to any. Growth counted, self-limited or not, at any temperature that the paper tried, unless one foreign solid stayed favoured. The figures are rev-vdW-DF2's. Its new cases are too few for a pass. Of 6 processes that grew the metal, it grew it in 3, but all of those are just old cases with one more dose. In 6 that grew an oxide or a nitride, it grew no metal, but nothing else either. For 7 precursors, its temperatures of decomposition were a mean 219 K from the published ones (42% of the absolute temperature; +162 K with its sign), or 120 K (23%; +40 K) if their carbon can become graphite, against 85 K for guessing their median. Many of the published ones are only upper bounds, and one is disputed. On the old cases, which are no test of the changes, it grew the metal in 19 of the 24 that did (RPBE in 4, and rev-vdW-DF2 in 2 if every adsorbate crowds every other), and wrongly in 3 of the 11 that didn't. It was off by 78 K (16%; +58 K) in 18 lowest reported temperatures of growth, against 47 K for guessing, and by 267 K (50%; +255 K) in 8 of decomposition, or 126 K (24%; +37 K) with graphite, against 86 K. Temperatures outside 50 to 650 °C count as those ends, and without graphite 9 of the 15 precursors didn't decompose below 650 °C. Most of the processes that grew the metal burn the ligands of Ru, Rh or Ir, and none confirms the model's growth from a chloride, or of a silicide or an aluminide. The model also missed our pass mark on published processes for Co, Cu, Ni, Pt, W and four nitrides, with no silicide or aluminide among them. They were listed beforehand, but the model was then changed after runs on closely related cycles, and a few weren't calculated. In rev-vdW-DF2 it grew the metal in 13 of 15 that did (7 if every adsorbate crowds every other, and 4 in RPBE), though two of those were only a Cu precursor's own decomposition. The count stayed at 13 until more of nitrogen's steps were added, which made it 14, but that came after these results had been seen, so the gain is no test. It grew the metal in just 2 of 12 more that had been set aside as poorer tests. It grew a conducting nitride in 2 of 10 that did, and only from 450 °C. Of 28 that gave an oxide, another nitride or nothing, it wrongly grew the conductor in 11 (4 with that crowding), and nothing in 14. With O₂ or O₃ as the only co-reactant, all 12 processes of Co, Cu, Ni and W really gave oxides, but it gave the metal in 7. It was off by a mean 122 K (23% of the absolute temperature; +89 K with its sign) in 11 lowest reported temperatures of growth, most of all on the nitrides, against 79 K for guessing their median. In 11 temperatures of decomposition, many only bounds and none on Cu or Ni, it was off by 264 K (51%; +264 K), or 135 K (26%; +84 K) with graphite, against 66 K. Those figures count as 650 °C the 2 that didn't grow below that, and the 7 that didn't decompose (1 with graphite)."], "members": [{"member": "C49-TiSi₂(021)", "note": "No temperature can be given in rev-vdW-DF2, r²SCAN+rVV10, optB88-vdW and RPBE. With shared crowding, 598 K. The precursor's carbon has no sink in the model's main runs, so any that stays shuts the face, and limits the growth by assumption. A lack of deposition by the precursor alone, or a window's upper end, is therefore no sign that it's stable. In the other limit, if its carbon can also become graphite with no barrier, which may be too easy, the precursor alone first goes on depositing at 200 °C in rev-vdW-DF2. Only bare C atoms and chains become graphite, so any other fragments can jam the face, and delay that by over 100 K. In optB88-vdW the equations couldn't be integrated at some temperatures up to 400 °C, which count as giving no growth. Near or below the simulated amounts of Cl*, DFT's layers rebuild the face or react, so their saturation is unsure, and a real face may go on reacting."}, {"member": "C54-TiSi₂(111)", "note": "No temperature can be given in rev-vdW-DF2, r²SCAN+rVV10, optB88-vdW and RPBE. The precursor's carbon has no sink in the model's main runs, so any that stays shuts the face, and limits the growth by assumption. A lack of deposition by the precursor alone, or a window's upper end, is therefore no sign that it's stable. In the other limit, if its carbon can also become graphite with no barrier, which may be too easy, the precursor alone first goes on depositing at 200 °C in rev-vdW-DF2. Only bare C atoms and chains become graphite, so any other fragments can jam the face, and delay that by over 100 K. Near or below the simulated amounts of C*, DFT's layers rebuild the face or react, so their saturation is unsure, and a real face may go on reacting."}, {"member": "C54-TiSi₂(131)", "note": "No temperature can be given in rev-vdW-DF2 and r²SCAN+rVV10. With shared crowding, 523 K. Any metal from the precursor by itself grows at this compound face's rates, though it would soon cover the face, so such growth may be false. The precursor's carbon has no sink in the model's main runs, so any that stays shuts the face, and limits the growth by assumption. A lack of deposition by the precursor alone, or a window's upper end, is therefore no sign that it's stable. In the other limit, if its carbon can also become graphite with no barrier, which may be too easy, the precursor alone first goes on depositing at 275 °C in rev-vdW-DF2. Only bare C atoms and chains become graphite, so any other fragments can jam the face, and delay that by over 100 K. TiCl3 leaves as fast as its vapour pressure in the model allows at 200 to 225 °C in r²SCAN+rVV10; 225 to 250 °C in optB88-vdW. That rate is an upper bound, and the pressure can be several powers of ten off, so any etching, onset or end of growth there is unsure.", "optB88-vdW": 573.0, "RPBE": 598.0}, {"member": "Ti₅Si₃(0001)", "note": "With shared crowding, 548 K. Any metal from the precursor by itself grows at this compound face's rates, though it would soon cover the face, so such growth may be false. The precursor's carbon has no sink in the model's main runs, so any that stays shuts the face, and limits the growth by assumption. A lack of deposition by the precursor alone, or a window's upper end, is therefore no sign that it's stable. In the other limit, if its carbon can also become graphite with no barrier, which may be too easy, the precursor alone first goes on depositing at 425 °C in rev-vdW-DF2. Only bare C atoms and chains become graphite, so any other fragments can jam the face, and delay that by over 100 K. TiCl3 leaves as fast as its vapour pressure in the model allows at 200 °C in r²SCAN+rVV10. That rate is an upper bound, and the pressure can be several powers of ten off, so any etching, onset or end of growth there is unsure. Near or below the simulated amounts of C*, DFT's layers rebuild the face or react, so their saturation is unsure, and a real face may go on reacting.", "rev-vdW-DF2": 798.0, "r²SCAN+rVV10": 773.0, "optB88-vdW": 648.0, "RPBE": 598.0}], "agreement": {"margin": 25.0, "all methods but RPBE": {"on_each_member's_sign": {"agree": 1, "disagree": 0}, "on_each_pair's_order": {"agree": 0, "disagree": 0}}, "all methods": {"on_each_member's_sign": {"agree": 2, "disagree": 0}, "on_each_pair's_order": {"agree": 0, "disagree": 0, "too_close_to_tell": 1}}, "RPBE against optB88-vdW": {"on_each_member's_sign": {"agree": 2, "disagree": 0}, "on_each_pair's_order": {"agree": 0, "disagree": 0, "too_close_to_tell": 1}, "mean_difference": -12.5, "mean_absolute_difference_as_percent_of_the_mean_size": 6.1, "mean_absolute_difference_in_changes_between_members_as_percent_of_their_mean_size": 100.0}}}, {"quantity": "the lowest temperature at which one dose of the precursor by itself leaves a C atom a nm² in broken ligands, in K", "methods_and_checks": ["Our own mean-field simulations of thermal ALD on one face of the film, every 25 °C from 50 to 650 °C, with rate constants from plane-wave DFT: rev-vdW-DF2's structures and vibrations, and each functional's single points. Doses are 10 Pa of the precursor for 2 s and 100 Pa of each co-reactant for 10 s. optB88-vdW is close kin to rev-vdW-DF2, and RPBE has no dispersion, which can give a molecule a false barrier to landing. The model has only the film's own surface and buries free carbon only where a quantity says so, so it can miss the decomposition that ends a real window. It assumes that by-products never return, so that an uphill cycle can run, that a dose of Si or B limits itself, and that just one layer of a compound film can react in a cycle, and mixes freely. It also assumes that H and a co-reactant's own species don't crowd the precursor's, though in DFT's layers they do. Many windows rest on that, so a note gives rev-vdW-DF2's value with shared crowding where it differs. Each cycle has its own list of steps, whose choice can change a carbon-bearing precursor's growth hundreds of times, and decide whether there is any. A full layer can jam, since a step's products need their whole size in it, which can give a false lack of growth. Growth can be very sensitive to those sizes: making one residue 7% smaller cut one cycle's a hundredfold, and giving fragments that differ only in H their own sizes, in place of one, moved some onsets by over 200 K, in several functionals alike. Growth counts as the film's where it's near its composition, the precursor doesn't go on depositing with its residues, and no one foreign solid stays favoured, with over one atom a nm² of its foreign elements on the face, through all the doses (in unlimited growth, the precursor's) of the last cycle, or of most of the last ones where they swing. One usually is after some dose, so a real film may be impure. Growth doesn't count as self-limited where a longer dose of the precursor, or of a co-reactant with Al or Zn, was found to raise the deposit steeply, to several layers. All four functionals put every checked deposition from a halide, a carbonyl or RuO4 too far uphill, by about half of its enthalpy's mean size, so a lack of growth, or etching, may be false even where they agree. This model missed our pass mark against published processes (70% of each outcome right, and temperatures within 50 K, better than guessing their median and 75% in order). So did an earlier version, whose cases guided its changes. It ran at its own doses, on flat faces, and is fitted to no case, but wasn't built blind to any. Growth counted, self-limited or not, at any temperature that the paper tried, unless one foreign solid stayed favoured. The figures are rev-vdW-DF2's. Its new cases are too few for a pass. Of 6 processes that grew the metal, it grew it in 3, but all of those are just old cases with one more dose. In 6 that grew an oxide or a nitride, it grew no metal, but nothing else either. For 7 precursors, its temperatures of decomposition were a mean 219 K from the published ones (42% of the absolute temperature; +162 K with its sign), or 120 K (23%; +40 K) if their carbon can become graphite, against 85 K for guessing their median. Many of the published ones are only upper bounds, and one is disputed. On the old cases, which are no test of the changes, it grew the metal in 19 of the 24 that did (RPBE in 4, and rev-vdW-DF2 in 2 if every adsorbate crowds every other), and wrongly in 3 of the 11 that didn't. It was off by 78 K (16%; +58 K) in 18 lowest reported temperatures of growth, against 47 K for guessing, and by 267 K (50%; +255 K) in 8 of decomposition, or 126 K (24%; +37 K) with graphite, against 86 K. Temperatures outside 50 to 650 °C count as those ends, and without graphite 9 of the 15 precursors didn't decompose below 650 °C. Most of the processes that grew the metal burn the ligands of Ru, Rh or Ir, and none confirms the model's growth from a chloride, or of a silicide or an aluminide. The model also missed our pass mark on published processes for Co, Cu, Ni, Pt, W and four nitrides, with no silicide or aluminide among them. They were listed beforehand, but the model was then changed after runs on closely related cycles, and a few weren't calculated. In rev-vdW-DF2 it grew the metal in 13 of 15 that did (7 if every adsorbate crowds every other, and 4 in RPBE), though two of those were only a Cu precursor's own decomposition. The count stayed at 13 until more of nitrogen's steps were added, which made it 14, but that came after these results had been seen, so the gain is no test. It grew the metal in just 2 of 12 more that had been set aside as poorer tests. It grew a conducting nitride in 2 of 10 that did, and only from 450 °C. Of 28 that gave an oxide, another nitride or nothing, it wrongly grew the conductor in 11 (4 with that crowding), and nothing in 14. With O₂ or O₃ as the only co-reactant, all 12 processes of Co, Cu, Ni and W really gave oxides, but it gave the metal in 7. It was off by a mean 122 K (23% of the absolute temperature; +89 K with its sign) in 11 lowest reported temperatures of growth, most of all on the nitrides, against 79 K for guessing their median. In 11 temperatures of decomposition, many only bounds and none on Cu or Ni, it was off by 264 K (51%; +264 K), or 135 K (26%; +84 K) with graphite, against 66 K. Those figures count as 650 °C the 2 that didn't grow below that, and the 7 that didn't decompose (1 with graphite)."], "members": [{"member": "C49-TiSi₂(021)", "note": "None up to 923 K in RPBE. Perhaps lower in rev-vdW-DF2, r²SCAN+rVV10 and optB88-vdW. With shared crowding, 473 K. The precursor's carbon has no sink in the model's main runs, so any that stays shuts the face, and limits the growth by assumption. A lack of deposition by the precursor alone, or a window's upper end, is therefore no sign that it's stable. In the other limit, if its carbon can also become graphite with no barrier, which may be too easy, the precursor alone first goes on depositing at 200 °C in rev-vdW-DF2. Only bare C atoms and chains become graphite, so any other fragments can jam the face, and delay that by over 100 K. In optB88-vdW the equations couldn't be integrated at some temperatures up to 400 °C, which count as giving no growth. Near or below the simulated amounts of Cl*, DFT's layers rebuild the face or react, so their saturation is unsure, and a real face may go on reacting.", "rev-vdW-DF2": 323.0, "r²SCAN+rVV10": 323.0, "optB88-vdW": 323.0}, {"member": "C54-TiSi₂(111)", "note": "None up to 923 K in RPBE. Perhaps lower in rev-vdW-DF2, r²SCAN+rVV10 and optB88-vdW. The precursor's carbon has no sink in the model's main runs, so any that stays shuts the face, and limits the growth by assumption. A lack of deposition by the precursor alone, or a window's upper end, is therefore no sign that it's stable. In the other limit, if its carbon can also become graphite with no barrier, which may be too easy, the precursor alone first goes on depositing at 200 °C in rev-vdW-DF2. Only bare C atoms and chains become graphite, so any other fragments can jam the face, and delay that by over 100 K. Near or below the simulated amounts of C*, DFT's layers rebuild the face or react, so their saturation is unsure, and a real face may go on reacting.", "rev-vdW-DF2": 323.0, "r²SCAN+rVV10": 323.0, "optB88-vdW": 323.0}, {"member": "C54-TiSi₂(131)", "note": "Perhaps lower in rev-vdW-DF2, r²SCAN+rVV10, optB88-vdW and RPBE. Any metal from the precursor by itself grows at this compound face's rates, though it would soon cover the face, so such growth may be false. The precursor's carbon has no sink in the model's main runs, so any that stays shuts the face, and limits the growth by assumption. A lack of deposition by the precursor alone, or a window's upper end, is therefore no sign that it's stable. In the other limit, if its carbon can also become graphite with no barrier, which may be too easy, the precursor alone first goes on depositing at 275 °C in rev-vdW-DF2. Only bare C atoms and chains become graphite, so any other fragments can jam the face, and delay that by over 100 K. TiCl3 leaves as fast as its vapour pressure in the model allows at 200 to 225 °C in r²SCAN+rVV10; 225 to 250 °C in optB88-vdW. That rate is an upper bound, and the pressure can be several powers of ten off, so any etching, onset or end of growth there is unsure.", "rev-vdW-DF2": 323.0, "r²SCAN+rVV10": 323.0, "optB88-vdW": 323.0, "RPBE": 323.0}, {"member": "Ti₅Si₃(0001)", "note": "Perhaps lower in rev-vdW-DF2, r²SCAN+rVV10, optB88-vdW and RPBE. Any metal from the precursor by itself grows at this compound face's rates, though it would soon cover the face, so such growth may be false. The precursor's carbon has no sink in the model's main runs, so any that stays shuts the face, and limits the growth by assumption. A lack of deposition by the precursor alone, or a window's upper end, is therefore no sign that it's stable. In the other limit, if its carbon can also become graphite with no barrier, which may be too easy, the precursor alone first goes on depositing at 425 °C in rev-vdW-DF2. Only bare C atoms and chains become graphite, so any other fragments can jam the face, and delay that by over 100 K. TiCl3 leaves as fast as its vapour pressure in the model allows at 200 °C in r²SCAN+rVV10. That rate is an upper bound, and the pressure can be several powers of ten off, so any etching, onset or end of growth there is unsure. Near or below the simulated amounts of C*, DFT's layers rebuild the face or react, so their saturation is unsure, and a real face may go on reacting.", "rev-vdW-DF2": 323.0, "r²SCAN+rVV10": 323.0, "optB88-vdW": 323.0, "RPBE": 323.0}], "agreement": {"margin": 25.0, "all methods but RPBE": {"on_each_member's_sign": {"agree": 4, "disagree": 0}, "on_each_pair's_order": {"agree": 0, "disagree": 0, "too_close_to_tell": 6}}, "all methods": {"on_each_member's_sign": {"agree": 4, "disagree": 0}, "on_each_pair's_order": {"agree": 0, "disagree": 0, "too_close_to_tell": 6}}, "r²SCAN+rVV10 against rev-vdW-DF2": {"on_each_member's_sign": {"agree": 4, "disagree": 0}, "on_each_pair's_order": {"agree": 0, "disagree": 0, "too_close_to_tell": 6}, "mean_difference": 0.0, "mean_absolute_difference_as_percent_of_the_mean_size": 0.0, "mean_absolute_difference_in_changes_between_members_as_percent_of_their_mean_size": null}, "optB88-vdW against rev-vdW-DF2": {"on_each_member's_sign": {"agree": 4, "disagree": 0}, "on_each_pair's_order": {"agree": 0, "disagree": 0, "too_close_to_tell": 6}, "mean_difference": 0.0, "mean_absolute_difference_as_percent_of_the_mean_size": 0.0, "mean_absolute_difference_in_changes_between_members_as_percent_of_their_mean_size": null}, "RPBE against rev-vdW-DF2": {"on_each_member's_sign": {"agree": 2, "disagree": 0}, "on_each_pair's_order": {"agree": 0, "disagree": 0, "too_close_to_tell": 1}, "mean_difference": 0.0, "mean_absolute_difference_as_percent_of_the_mean_size": 0.0, "mean_absolute_difference_in_changes_between_members_as_percent_of_their_mean_size": null}}}, {"quantity": "the lowest temperature at which the precursor by itself goes on depositing if its carbon can also become graphite with no barrier, in K", "methods_and_checks": ["Our own mean-field simulations of thermal ALD on one face of the film, every 25 °C from 50 to 650 °C, with rate constants from plane-wave DFT: rev-vdW-DF2's structures and vibrations, and each functional's single points. Doses are 10 Pa of the precursor for 2 s and 100 Pa of each co-reactant for 10 s. optB88-vdW is close kin to rev-vdW-DF2, and RPBE has no dispersion, which can give a molecule a false barrier to landing. The model has only the film's own surface and buries free carbon only where a quantity says so, so it can miss the decomposition that ends a real window. It assumes that by-products never return, so that an uphill cycle can run, that a dose of Si or B limits itself, and that just one layer of a compound film can react in a cycle, and mixes freely. It also assumes that H and a co-reactant's own species don't crowd the precursor's, though in DFT's layers they do. Many windows rest on that, so a note gives rev-vdW-DF2's value with shared crowding where it differs. Each cycle has its own list of steps, whose choice can change a carbon-bearing precursor's growth hundreds of times, and decide whether there is any. A full layer can jam, since a step's products need their whole size in it, which can give a false lack of growth. Growth can be very sensitive to those sizes: making one residue 7% smaller cut one cycle's a hundredfold, and giving fragments that differ only in H their own sizes, in place of one, moved some onsets by over 200 K, in several functionals alike. Growth counts as the film's where it's near its composition, the precursor doesn't go on depositing with its residues, and no one foreign solid stays favoured, with over one atom a nm² of its foreign elements on the face, through all the doses (in unlimited growth, the precursor's) of the last cycle, or of most of the last ones where they swing. One usually is after some dose, so a real film may be impure. Growth doesn't count as self-limited where a longer dose of the precursor, or of a co-reactant with Al or Zn, was found to raise the deposit steeply, to several layers. All four functionals put every checked deposition from a halide, a carbonyl or RuO4 too far uphill, by about half of its enthalpy's mean size, so a lack of growth, or etching, may be false even where they agree. This model missed our pass mark against published processes (70% of each outcome right, and temperatures within 50 K, better than guessing their median and 75% in order). So did an earlier version, whose cases guided its changes. It ran at its own doses, on flat faces, and is fitted to no case, but wasn't built blind to any. Growth counted, self-limited or not, at any temperature that the paper tried, unless one foreign solid stayed favoured. The figures are rev-vdW-DF2's. Its new cases are too few for a pass. Of 6 processes that grew the metal, it grew it in 3, but all of those are just old cases with one more dose. In 6 that grew an oxide or a nitride, it grew no metal, but nothing else either. For 7 precursors, its temperatures of decomposition were a mean 219 K from the published ones (42% of the absolute temperature; +162 K with its sign), or 120 K (23%; +40 K) if their carbon can become graphite, against 85 K for guessing their median. Many of the published ones are only upper bounds, and one is disputed. On the old cases, which are no test of the changes, it grew the metal in 19 of the 24 that did (RPBE in 4, and rev-vdW-DF2 in 2 if every adsorbate crowds every other), and wrongly in 3 of the 11 that didn't. It was off by 78 K (16%; +58 K) in 18 lowest reported temperatures of growth, against 47 K for guessing, and by 267 K (50%; +255 K) in 8 of decomposition, or 126 K (24%; +37 K) with graphite, against 86 K. Temperatures outside 50 to 650 °C count as those ends, and without graphite 9 of the 15 precursors didn't decompose below 650 °C. Most of the processes that grew the metal burn the ligands of Ru, Rh or Ir, and none confirms the model's growth from a chloride, or of a silicide or an aluminide. The model also missed our pass mark on published processes for Co, Cu, Ni, Pt, W and four nitrides, with no silicide or aluminide among them. They were listed beforehand, but the model was then changed after runs on closely related cycles, and a few weren't calculated. In rev-vdW-DF2 it grew the metal in 13 of 15 that did (7 if every adsorbate crowds every other, and 4 in RPBE), though two of those were only a Cu precursor's own decomposition. The count stayed at 13 until more of nitrogen's steps were added, which made it 14, but that came after these results had been seen, so the gain is no test. It grew the metal in just 2 of 12 more that had been set aside as poorer tests. It grew a conducting nitride in 2 of 10 that did, and only from 450 °C. Of 28 that gave an oxide, another nitride or nothing, it wrongly grew the conductor in 11 (4 with that crowding), and nothing in 14. With O₂ or O₃ as the only co-reactant, all 12 processes of Co, Cu, Ni and W really gave oxides, but it gave the metal in 7. It was off by a mean 122 K (23% of the absolute temperature; +89 K with its sign) in 11 lowest reported temperatures of growth, most of all on the nitrides, against 79 K for guessing their median. In 11 temperatures of decomposition, many only bounds and none on Cu or Ni, it was off by 264 K (51%; +264 K), or 135 K (26%; +84 K) with graphite, against 66 K. Those figures count as 650 °C the 2 that didn't grow below that, and the 7 that didn't decompose (1 with graphite)."], "members": [{"member": "C49-TiSi₂(021)", "note": "No temperature can be given in RPBE. With shared crowding, 498 K. The precursor's carbon has no sink in the model's main runs, so any that stays shuts the face, and limits the growth by assumption. A lack of deposition by the precursor alone, or a window's upper end, is therefore no sign that it's stable. In the other limit, if its carbon can also become graphite with no barrier, which may be too easy, the precursor alone first goes on depositing at 200 °C in rev-vdW-DF2. Only bare C atoms and chains become graphite, so any other fragments can jam the face, and delay that by over 100 K. In optB88-vdW the equations couldn't be integrated at some temperatures up to 400 °C, which count as giving no growth. Near or below the simulated amounts of Cl*, DFT's layers rebuild the face or react, so their saturation is unsure, and a real face may go on reacting.", "rev-vdW-DF2": 473.0, "r²SCAN+rVV10": 523.0, "optB88-vdW": 473.0}, {"member": "C54-TiSi₂(111)", "note": "No temperature can be given in RPBE. The precursor's carbon has no sink in the model's main runs, so any that stays shuts the face, and limits the growth by assumption. A lack of deposition by the precursor alone, or a window's upper end, is therefore no sign that it's stable. In the other limit, if its carbon can also become graphite with no barrier, which may be too easy, the precursor alone first goes on depositing at 200 °C in rev-vdW-DF2. Only bare C atoms and chains become graphite, so any other fragments can jam the face, and delay that by over 100 K. Near or below the simulated amounts of C*, DFT's layers rebuild the face or react, so their saturation is unsure, and a real face may go on reacting.", "rev-vdW-DF2": 473.0, "r²SCAN+rVV10": 523.0, "optB88-vdW": 473.0}, {"member": "C54-TiSi₂(131)", "note": "With shared crowding, 498 K. Any metal from the precursor by itself grows at this compound face's rates, though it would soon cover the face, so such growth may be false. The precursor's carbon has no sink in the model's main runs, so any that stays shuts the face, and limits the growth by assumption. A lack of deposition by the precursor alone, or a window's upper end, is therefore no sign that it's stable. In the other limit, if its carbon can also become graphite with no barrier, which may be too easy, the precursor alone first goes on depositing at 275 °C in rev-vdW-DF2. Only bare C atoms and chains become graphite, so any other fragments can jam the face, and delay that by over 100 K. TiCl3 leaves as fast as its vapour pressure in the model allows at 200 to 225 °C in r²SCAN+rVV10; 225 to 250 °C in optB88-vdW. That rate is an upper bound, and the pressure can be several powers of ten off, so any etching, onset or end of growth there is unsure.", "rev-vdW-DF2": 548.0, "r²SCAN+rVV10": 548.0, "optB88-vdW": 548.0, "RPBE": 598.0}, {"member": "Ti₅Si₃(0001)", "note": "With shared crowding, 548 K. Any metal from the precursor by itself grows at this compound face's rates, though it would soon cover the face, so such growth may be false. The precursor's carbon has no sink in the model's main runs, so any that stays shuts the face, and limits the growth by assumption. A lack of deposition by the precursor alone, or a window's upper end, is therefore no sign that it's stable. In the other limit, if its carbon can also become graphite with no barrier, which may be too easy, the precursor alone first goes on depositing at 425 °C in rev-vdW-DF2. Only bare C atoms and chains become graphite, so any other fragments can jam the face, and delay that by over 100 K. TiCl3 leaves as fast as its vapour pressure in the model allows at 200 °C in r²SCAN+rVV10. That rate is an upper bound, and the pressure can be several powers of ten off, so any etching, onset or end of growth there is unsure. Near or below the simulated amounts of C*, DFT's layers rebuild the face or react, so their saturation is unsure, and a real face may go on reacting.", "rev-vdW-DF2": 698.0, "r²SCAN+rVV10": 723.0, "optB88-vdW": 648.0, "RPBE": 598.0}], "agreement": {"margin": 25.0, "all methods but RPBE": {"on_each_member's_sign": {"agree": 4, "disagree": 0}, "on_each_pair's_order": {"agree": 3, "disagree": 0, "too_close_to_tell": 3}}, "all methods": {"on_each_member's_sign": {"agree": 4, "disagree": 0}, "on_each_pair's_order": {"agree": 2, "disagree": 0, "too_close_to_tell": 4}}, "r²SCAN+rVV10 against rev-vdW-DF2": {"on_each_member's_sign": {"agree": 4, "disagree": 0}, "on_each_pair's_order": {"agree": 3, "disagree": 0, "too_close_to_tell": 3}, "mean_difference": 31.2, "mean_absolute_difference_as_percent_of_the_mean_size": 5.7, "mean_absolute_difference_in_changes_between_members_as_percent_of_their_mean_size": 23.3}, "optB88-vdW against rev-vdW-DF2": {"on_each_member's_sign": {"agree": 4, "disagree": 0}, "on_each_pair's_order": {"agree": 5, "disagree": 0, "too_close_to_tell": 1}, "mean_difference": -12.5, "mean_absolute_difference_as_percent_of_the_mean_size": 2.3, "mean_absolute_difference_in_changes_between_members_as_percent_of_their_mean_size": 20.0}, "RPBE against rev-vdW-DF2": {"on_each_member's_sign": {"agree": 2, "disagree": 0}, "on_each_pair's_order": {"agree": 0, "disagree": 0, "too_close_to_tell": 1}, "mean_difference": -25.0, "mean_absolute_difference_as_percent_of_the_mean_size": 12.0, "mean_absolute_difference_in_changes_between_members_as_percent_of_their_mean_size": 100.0}}}, {"quantity": "the width of the film's window of self-limited growth up to 400 °C, in K (25 for each temperature in it)", "methods_and_checks": ["Our own mean-field simulations of thermal ALD on one face of the film, every 25 °C from 50 to 650 °C, with rate constants from plane-wave DFT: rev-vdW-DF2's structures and vibrations, and each functional's single points. Doses are 10 Pa of the precursor for 2 s and 100 Pa of each co-reactant for 10 s. optB88-vdW is close kin to rev-vdW-DF2, and RPBE has no dispersion, which can give a molecule a false barrier to landing. The model has only the film's own surface and buries free carbon only where a quantity says so, so it can miss the decomposition that ends a real window. It assumes that by-products never return, so that an uphill cycle can run, that a dose of Si or B limits itself, and that just one layer of a compound film can react in a cycle, and mixes freely. It also assumes that H and a co-reactant's own species don't crowd the precursor's, though in DFT's layers they do. Many windows rest on that, so a note gives rev-vdW-DF2's value with shared crowding where it differs. Each cycle has its own list of steps, whose choice can change a carbon-bearing precursor's growth hundreds of times, and decide whether there is any. A full layer can jam, since a step's products need their whole size in it, which can give a false lack of growth. Growth can be very sensitive to those sizes: making one residue 7% smaller cut one cycle's a hundredfold, and giving fragments that differ only in H their own sizes, in place of one, moved some onsets by over 200 K, in several functionals alike. Growth counts as the film's where it's near its composition, the precursor doesn't go on depositing with its residues, and no one foreign solid stays favoured, with over one atom a nm² of its foreign elements on the face, through all the doses (in unlimited growth, the precursor's) of the last cycle, or of most of the last ones where they swing. One usually is after some dose, so a real film may be impure. Growth doesn't count as self-limited where a longer dose of the precursor, or of a co-reactant with Al or Zn, was found to raise the deposit steeply, to several layers. All four functionals put every checked deposition from a halide, a carbonyl or RuO4 too far uphill, by about half of its enthalpy's mean size, so a lack of growth, or etching, may be false even where they agree. This model missed our pass mark against published processes (70% of each outcome right, and temperatures within 50 K, better than guessing their median and 75% in order). So did an earlier version, whose cases guided its changes. It ran at its own doses, on flat faces, and is fitted to no case, but wasn't built blind to any. Growth counted, self-limited or not, at any temperature that the paper tried, unless one foreign solid stayed favoured. The figures are rev-vdW-DF2's. Its new cases are too few for a pass. Of 6 processes that grew the metal, it grew it in 3, but all of those are just old cases with one more dose. In 6 that grew an oxide or a nitride, it grew no metal, but nothing else either. For 7 precursors, its temperatures of decomposition were a mean 219 K from the published ones (42% of the absolute temperature; +162 K with its sign), or 120 K (23%; +40 K) if their carbon can become graphite, against 85 K for guessing their median. Many of the published ones are only upper bounds, and one is disputed. On the old cases, which are no test of the changes, it grew the metal in 19 of the 24 that did (RPBE in 4, and rev-vdW-DF2 in 2 if every adsorbate crowds every other), and wrongly in 3 of the 11 that didn't. It was off by 78 K (16%; +58 K) in 18 lowest reported temperatures of growth, against 47 K for guessing, and by 267 K (50%; +255 K) in 8 of decomposition, or 126 K (24%; +37 K) with graphite, against 86 K. Temperatures outside 50 to 650 °C count as those ends, and without graphite 9 of the 15 precursors didn't decompose below 650 °C. Most of the processes that grew the metal burn the ligands of Ru, Rh or Ir, and none confirms the model's growth from a chloride, or of a silicide or an aluminide. The model also missed our pass mark on published processes for Co, Cu, Ni, Pt, W and four nitrides, with no silicide or aluminide among them. They were listed beforehand, but the model was then changed after runs on closely related cycles, and a few weren't calculated. In rev-vdW-DF2 it grew the metal in 13 of 15 that did (7 if every adsorbate crowds every other, and 4 in RPBE), though two of those were only a Cu precursor's own decomposition. The count stayed at 13 until more of nitrogen's steps were added, which made it 14, but that came after these results had been seen, so the gain is no test. It grew the metal in just 2 of 12 more that had been set aside as poorer tests. It grew a conducting nitride in 2 of 10 that did, and only from 450 °C. Of 28 that gave an oxide, another nitride or nothing, it wrongly grew the conductor in 11 (4 with that crowding), and nothing in 14. With O₂ or O₃ as the only co-reactant, all 12 processes of Co, Cu, Ni and W really gave oxides, but it gave the metal in 7. It was off by a mean 122 K (23% of the absolute temperature; +89 K with its sign) in 11 lowest reported temperatures of growth, most of all on the nitrides, against 79 K for guessing their median. In 11 temperatures of decomposition, many only bounds and none on Cu or Ni, it was off by 264 K (51%; +264 K), or 135 K (26%; +84 K) with graphite, against 66 K. Those figures count as 650 °C the 2 that didn't grow below that, and the 7 that didn't decompose (1 with graphite)."], "members": [{"member": "C49-TiSi₂(021)", "note": "The precursor's carbon has no sink in the model's main runs, so any that stays shuts the face, and limits the growth by assumption. A lack of deposition by the precursor alone, or a window's upper end, is therefore no sign that it's stable. In the other limit, if its carbon can also become graphite with no barrier, which may be too easy, the precursor alone first goes on depositing at 200 °C in rev-vdW-DF2. Only bare C atoms and chains become graphite, so any other fragments can jam the face, and delay that by over 100 K. In optB88-vdW the equations couldn't be integrated at some temperatures up to 400 °C, which count as giving no growth. Near or below the simulated amounts of Cl* and SiCl*, DFT's layers rebuild the face or react, so their saturation is unsure, and a real face may go on reacting.", "rev-vdW-DF2": 0.0, "r²SCAN+rVV10": 0.0, "optB88-vdW": 0.0, "RPBE": 0.0}, {"member": "C54-TiSi₂(111)", "note": "The precursor's carbon has no sink in the model's main runs, so any that stays shuts the face, and limits the growth by assumption. A lack of deposition by the precursor alone, or a window's upper end, is therefore no sign that it's stable. In the other limit, if its carbon can also become graphite with no barrier, which may be too easy, the precursor alone first goes on depositing at 200 °C in rev-vdW-DF2. Only bare C atoms and chains become graphite, so any other fragments can jam the face, and delay that by over 100 K. Near or below the simulated amounts of C* and Si*, DFT's layers rebuild the face or react, so their saturation is unsure, and a real face may go on reacting.", "rev-vdW-DF2": 0.0, "r²SCAN+rVV10": 0.0, "optB88-vdW": 0.0, "RPBE": 0.0}, {"member": "C54-TiSi₂(131)", "note": "Any metal from the precursor by itself grows at this compound face's rates, though it would soon cover the face, so such growth may be false. The precursor's carbon has no sink in the model's main runs, so any that stays shuts the face, and limits the growth by assumption. A lack of deposition by the precursor alone, or a window's upper end, is therefore no sign that it's stable. In the other limit, if its carbon can also become graphite with no barrier, which may be too easy, the precursor alone first goes on depositing at 275 °C in rev-vdW-DF2. Only bare C atoms and chains become graphite, so any other fragments can jam the face, and delay that by over 100 K. TiCl3 leaves as fast as its vapour pressure in the model allows at 200 to 225 °C in r²SCAN+rVV10; 225 to 250 °C in optB88-vdW. That rate is an upper bound, and the pressure can be several powers of ten off, so any etching, onset or end of growth there is unsure. Near or below the simulated amounts of Si*, DFT's layers rebuild the face or react, so their saturation is unsure, and a real face may go on reacting.", "rev-vdW-DF2": 0.0, "r²SCAN+rVV10": 0.0, "optB88-vdW": 0.0, "RPBE": 0.0}, {"member": "Ti₅Si₃(0001)", "note": "Any metal from the precursor by itself grows at this compound face's rates, though it would soon cover the face, so such growth may be false. The precursor's carbon has no sink in the model's main runs, so any that stays shuts the face, and limits the growth by assumption. A lack of deposition by the precursor alone, or a window's upper end, is therefore no sign that it's stable. In the other limit, if its carbon can also become graphite with no barrier, which may be too easy, the precursor alone first goes on depositing at 425 °C in rev-vdW-DF2. Only bare C atoms and chains become graphite, so any other fragments can jam the face, and delay that by over 100 K. TiCl3 leaves as fast as its vapour pressure in the model allows at 200 °C in r²SCAN+rVV10. That rate is an upper bound, and the pressure can be several powers of ten off, so any etching, onset or end of growth there is unsure. Up to 400 °C the film is etched as TiCl4 in only some functionals (350 to 375 °C in rev-vdW-DF2; 300 to 400 °C in optB88-vdW; 150 to 400 °C in RPBE), so that may be their error. Near or below the simulated amounts of C*, DFT's layers rebuild the face or react, so their saturation is unsure, and a real face may go on reacting.", "rev-vdW-DF2": 0.0, "r²SCAN+rVV10": 0.0, "optB88-vdW": 0.0, "RPBE": 0.0}], "agreement": {"margin": 25.0, "all methods but RPBE": {"on_each_member's_sign": {"agree": 0, "disagree": 0, "too_close_to_tell": 4}, "on_each_pair's_order": {"agree": 0, "disagree": 0, "too_close_to_tell": 6}}, "all methods": {"on_each_member's_sign": {"agree": 0, "disagree": 0, "too_close_to_tell": 4}, "on_each_pair's_order": {"agree": 0, "disagree": 0, "too_close_to_tell": 6}}, "r²SCAN+rVV10 against rev-vdW-DF2": {"on_each_member's_sign": {"agree": 0, "disagree": 0, "too_close_to_tell": 4}, "on_each_pair's_order": {"agree": 0, "disagree": 0, "too_close_to_tell": 6}, "mean_difference": 0.0, "mean_absolute_difference_as_percent_of_the_mean_size": null, "mean_absolute_difference_in_changes_between_members_as_percent_of_their_mean_size": null}, "optB88-vdW against rev-vdW-DF2": {"on_each_member's_sign": {"agree": 0, "disagree": 0, "too_close_to_tell": 4}, "on_each_pair's_order": {"agree": 0, "disagree": 0, "too_close_to_tell": 6}, "mean_difference": 0.0, "mean_absolute_difference_as_percent_of_the_mean_size": null, "mean_absolute_difference_in_changes_between_members_as_percent_of_their_mean_size": null}, "RPBE against rev-vdW-DF2": {"on_each_member's_sign": {"agree": 0, "disagree": 0, "too_close_to_tell": 4}, "on_each_pair's_order": {"agree": 0, "disagree": 0, "too_close_to_tell": 6}, "mean_difference": 0.0, "mean_absolute_difference_as_percent_of_the_mean_size": null, "mean_absolute_difference_in_changes_between_members_as_percent_of_their_mean_size": null}}}]}